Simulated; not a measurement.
{"formula": "Ba4Bi2O9", "space_group": "P-1", "property": "effective masses", "method": {"name": "r²SCAN without spin–orbit coupling or phonons, as the bare bands' conductivity masses, averaged over each edge's carriers at 300 K", "program": "The DFT code and BoltzTraP2 26.3.1", "known_error": "We have no test on bands as narrow as its holes', whose masses depend strongly on the functional, and whose real carriers often hop as small polarons, while in our tests the electrons' masses of 12 semiconductors were 8% off HSE06's."}, "notes": ["A carrier's mass is the harmonic mean over directions.", "The distance to the next band is the least at one k-point, among the states within 0.1 eV of the edge.", "A density-of-states mass gives the effective density of states at 300 K, and can lie under the conductivity mass where a band isn't parabolic.", "Spin–orbit coupling on its heavy atoms can change the masses markedly.", "The remaining notes are on the crystal's structure and ground state.", "The gap in r²SCAN is typically 20 to 30% too narrow, by our tests."], "values": {"electron_mass_mₑ": 0.92, "electron_masses_by_direction_mₑ": {"at 6° from a": 0.68, "at 4° from b": 0.95, "at 4° from the normal to the ab plane": 1.3}, "electron_density_of_states_mass_mₑ": 0.86, "effective_density_of_conduction_states_at_300_K_per_cm3": 2e+19, "conduction_bottom_at": "Γ", "distance_to_the_next_conduction_band_eV": 1.2, "hole_mass_mₑ": 11, "hole_masses_by_direction_mₑ": {"at 14° from the normal to the bc plane": 7.6, "at 20° from [011]": 14, "at 14° from b": 16}, "hole_density_of_states_mass_mₑ": 10, "effective_density_of_valence_states_at_300_K_per_cm3": 7.9e+20, "valence_top_at": "Γ", "distance_to_the_next_valence_band_eV": 0.05}, "structure": {"cell": {"a": 6.242, "b": 8.797, "c": 11.012, "alpha": 113.94, "beta": 105.86, "gamma": 90.93}, "sites": [["Ba", "2i", 0.151, 0.3879, 0.3097], ["Ba", "2i", 0.1507, 0.9104, 0.3111], ["Ba", "2i", 0.3263, 0.3265, 0.6594], ["Ba", "2i", 0.4948, 0.7435, 0.9952], ["Bi", "1a", 0, 0, 0], ["Bi", "1c", 0, 0.5, 0], ["Bi", "2i", 0.3484, 0.8445, 0.6771], ["O", "2i", 0.0547, 0.7604, 1.0048], ["O", "2i", 0.0675, 0.8115, 0.5141], ["O", "2i", 0.1261, 0.9347, 0.8263], ["O", "2i", 0.2238, 0.425, 0.8883], ["O", "2i", 0.2553, 0.5732, 0.1871], ["O", "2i", 0.2858, 0.6229, 0.687], ["O", "2i", 0.3267, 0.112, 0.1364], ["O", "2i", 0.4318, 0.2324, 0.4375], ["O", "2i", 0.4349, 0.0906, 0.7291]], "relaxed_in": "r²SCAN", "starting_structure": "a guess, made by putting other elements into another crystal's structure, and relaxing or resizing it with learned potentials"}, "ground_state": {"method": "r²SCAN", "program": "dft", "energy_above_hull_meV_per_atom": 0, "magnetic_order": "none"}, "run_times": {"this_property": ["r²SCAN single point with band energies, 6 runs (30 atoms, 20 k-points): from 8 s (bands at 1 k-point) to 73 s (bands at 320 k-points) on 16 vCPUs (AMD EPYC), summing to 3.9 min.", "BoltzTraP2, band interpolation and Boltzmann transport (30 atoms, 10 bands, 520 irreducible k-points): 8 s on 4 vCPUs (AMD EPYC).", "Together these used 62 vCPU-minutes."]}}